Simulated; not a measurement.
{"property": "energy of slip along a plane", "host": "Os", "host_structure": "hcp", "slip": "slip by 1/3[-1 2 -1 0] on (1 0 -1 0)", "condition": "−2% of biaxial strain", "series": ["The slip by 1/3[-1 2 -1 0] on (1 0 -1 0) in hcp Os, by biaxial strain"], "definition": "It's the generalised stacking-fault energy: the excess over the perfect crystal, for each unit of area, as the crystal above a plane slips on that below. Its highest value is the unstable fault energy, and isn't a dislocation's Peierls barrier. On the straight path the atoms and the cell relax only along the normal. Its second half mirrors its first. On the free path they also relax sideways, at right angles to the vector. No atom relaxes along the vector, and the plane keeps its smallest cell, so a lower route may exist. The strain lies in the fault's plane, and the crystal is free along the normal.", "method": "r²SCAN, with plane waves and PAW, in a leaning periodic cell of 18 atoms with no vacuum, and one slip plane in its 22 Å. The learned potential PET-MAD mapped 121 shifts, up to 1.0 Å to either side of the straight path, in the unstrained neutral crystal. Its lowest route gave the free path's starts. The plane waves faded out smoothly about a cutoff of 540 eV, with Gaussian smearing of 0.2 eV, and energies are taken to zero width. It was relaxed on 17×11×2 k-points, and its energy is on 32×20×4. The DFT code's search for lower electronic states ran on each final structure, and included magnetic ones. PBEsol, RPBE and LDA repeated the highest points as single points on r²SCAN's structures, at 330, 330 and 330 eV. The structures were scaled by 0.997 for PBEsol, 1.010 for RPBE and 0.992 for LDA, which brings the pure host to that functional's own volume. There is no spin–orbit coupling, and no vibration or temperature. Neighbours are listed out to 3.26 Å, or to 1.22 times the nearest one's distance if that is more.", "known_errors": "The energy of slip hasn't been checked against measurements. Cells half as long again moved six curves' tops by 0.3% on average. A search on a wider grid, with about four times the points, found no lower unbroken path for any of 20 curves drawn at random. The effect of strain or of carriers hasn't been checked against measurements.", "geometry_r2SCAN": {"vector_in_the_printed_cells_ang": [-2.683, 0.0, 0.0], "its_length_ang": 2.683, "gap_between_the_atomic_planes_ang": 1.59}, "straight_path": {"highest_energy_mJ_per_m2": {"r2SCAN": 1373, "PBEsol": 1382, "RPBE": 1249, "LDA": 1409}, "agreement": "The methods agree on the sign. They span 160, or 12% of their mean size.", "its_share_of_the_vector": 0.38, "steepest_slope_r2SCAN_GPa": 22.3, "curve_r2SCAN": {"share_of_the_vector": [0.1, 0.2, 0.3, 0.38, 0.4, 0.5], "energy_mJ_per_m2": [310, 890, 1294, 1373, 1367, 1313], "restoring_stress_GPa": [20.12, 20.29, 8.55, -0.46, -1.92, 0.0], "expansion_along_the_normal_ang": [0.03, 0.1, 0.17, 0.21, 0.21, 0.22], "shortest_distance_across_the_plane_ang": ["Os–Os 2.67", "Os–Os 2.66", "Os–Os 2.65", "Os–Os 2.63", "Os–Os 2.63", "Os–Os 2.61"]}, "at_the_highest_point_r2SCAN": {"on_the_coarser_mesh_mJ_per_m2": 1370, "nearest_inequivalent_atoms": [{"element": "Os", "height_ang": -4.1, "neighbours_ang": "4 Os at 2.635, 2 Os at 2.652, 2 Os at 2.683, 2 Os at 2.695, 2 Os at 2.766", "bader_charge_e": 0.0}, {"element": "Os", "height_ang": -3.28, "neighbours_ang": "2 Os at 2.605, 4 Os at 2.635, 2 Os at 2.683, 2 Os at 2.765, 2 Os at 2.780", "bader_charge_e": 0.01}, {"element": "Os", "height_ang": -1.76, "neighbours_ang": "2 Os at 2.605, 1 Os at 2.634, 4 Os at 2.667, 2 Os at 2.683, 2 Os at 2.695", "bader_charge_e": 0.0}, {"element": "Os", "height_ang": -0.85, "neighbours_ang": "1 Os at 2.634, 4 Os at 2.667, 2 Os at 2.683, 2 Os at 2.780, 2 Os at 2.898, 2 Os at 3.182", "bader_charge_e": -0.01}], "cell_ang": [[2.683, 0.0, 0.0], [0.0, 4.231, 0.0], [0.322, 0.0, 21.819]], "atoms_ang": ["Os 2.683 3.173 0.691", "Os 1.342 1.058 1.501", "Os 1.342 3.173 3.080", "Os 2.683 1.058 3.900", "Os 2.683 3.173 5.500", "Os 1.342 1.058 6.317", "Os 1.342 3.173 7.836", "Os 2.683 1.058 8.752", "Os 1.664 3.173 10.450", "Os 0.322 1.058 11.366", "Os 0.322 3.173 12.885", "Os 1.664 1.058 13.702", "Os 1.664 3.173 15.302", "Os 0.322 1.058 16.122", "Os 0.322 3.173 17.701", "Os 1.664 1.058 18.511", "Os 1.664 3.173 20.104", "Os 0.322 1.058 20.917"]}}, "free_path": {"highest_energy_mJ_per_m2": {"r2SCAN": 1358, "PBEsol": 1366, "RPBE": 1234, "LDA": 1392}, "agreement": "The methods agree on the sign. They span 158, or 12% of their mean size.", "its_share_of_the_vector": 0.34, "curve_r2SCAN": {"share_of_the_vector": [0.1, 0.2, 0.3, 0.34, 0.4, 0.5, 0.6, 0.7, 0.8, 0.9], "energy_mJ_per_m2": [310, 890, 1294, 1358, 1259, 1083, 1259, 1294, 890, 310], "restoring_stress_GPa": [20.13, 20.28, 8.58, 3.52, -10.57, 0.0, 10.57, -8.58, -20.28, -20.13], "expansion_along_the_normal_ang": [0.03, 0.1, 0.17, 0.19, 0.2, 0.2, 0.2, 0.17, 0.1, 0.03], "move_to_the_side_ang": [0.0, 0.0, 0.0, 0.0, -0.47, -0.54, -0.47, 0.0, 0.0, 0.0], "shortest_distance_across_the_plane_ang": ["Os–Os 2.67", "Os–Os 2.66", "Os–Os 2.65", "Os–Os 2.64", "Os–Os 2.60", "Os–Os 2.67", "Os–Os 2.60", "Os–Os 2.65", "Os–Os 2.66", "Os–Os 2.67"]}, "at_the_highest_point_r2SCAN": {"on_the_coarser_mesh_mJ_per_m2": 1353, "nearest_inequivalent_atoms": [{"element": "Os", "height_ang": -4.09, "neighbours_ang": "4 Os at 2.635, 2 Os at 2.654, 2 Os at 2.683, 2 Os at 2.698, 2 Os at 2.767", "bader_charge_e": 0.0}, {"element": "Os", "height_ang": -3.28, "neighbours_ang": "2 Os at 2.607, 4 Os at 2.635, 2 Os at 2.683, 4 Os at 2.766", "bader_charge_e": 0.01}, {"element": "Os", "height_ang": -1.75, "neighbours_ang": "2 Os at 2.607, 1 Os at 2.644, 4 Os at 2.660, 2 Os at 2.683, 2 Os at 2.698", "bader_charge_e": 0.0}, {"element": "Os", "height_ang": -0.86, "neighbours_ang": "1 Os at 2.644, 4 Os at 2.660, 2 Os at 2.683, 2 Os at 2.765, 2 Os at 2.872, 2 Os at 3.249", "bader_charge_e": -0.01}], "cell_ang": [[2.683, 0.0, 0.0], [0.0, 4.231, 0.0], [0.429, 0.0, 21.803]], "atoms_ang": ["Os 2.683 3.277 0.691", "Os 1.342 1.162 1.502", "Os 1.342 3.277 3.081", "Os 2.683 1.162 3.899", "Os 2.683 3.277 5.502", "Os 1.342 1.162 6.318", "Os 1.342 3.277 7.842", "Os 2.683 1.161 8.736", "Os 1.771 3.277 10.451", "Os 0.429 1.161 11.346", "Os 0.429 3.277 12.869", "Os 1.771 1.161 13.686", "Os 1.771 3.277 15.289", "Os 0.429 1.161 16.106", "Os 0.429 3.277 17.685", "Os 1.771 1.161 18.497", "Os 1.771 3.277 20.089", "Os 0.429 1.161 20.902"]}}, "perfect_crystal_r2SCAN": {"space_group": "P6_3/mmc (194)", "unstrained_cell_to_which_the_indices_refer": {"a_ang": 2.738, "b_ang": 2.738, "c_ang": 4.318, "alpha": 90.0, "beta": 90.0, "gamma": 120.0}, "bulk_modulus_at_fixed_shape_and_sites_GPa": 427, "stress_xx_yy_zz_GPa_tension_positive": [-19.4, -21.2, 0.0], "atoms": [{"element": "Os", "neighbours_ang": "4 Os at 2.633, 2 Os at 2.647, 2 Os at 2.683, 4 Os at 2.751", "bader_charge_e": 0.0}]}, "run_times": ["r²SCAN relaxation of the perfect crystal, in the DFT code (2 atoms): 24 s on 8 vCPUs (AMD EPYC).", "a search of paths of slip on the learned potential PET-MAD (10 atoms): 45 s on 16 vCPUs (AMD EPYC).", "r²SCAN single points of the perfect crystal, in the DFT code (18 atoms): 887 s on 8 vCPUs (AMD EPYC 9755).", "r²SCAN relaxations and single points along a slip, in the DFT code, in which at least one calculation stopped for want of memory, 4 runs (18 atoms): 1,648 to 12,157 s each on 16 vCPUs (AMD EPYC 9755, Intel Xeon).", "r²SCAN relaxations and single points along a slip, in the DFT code (18 atoms): 729 s on 16 vCPUs (AMD EPYC 9755).", "PBEsol search for the perfect crystal's volume, in the DFT code (2 atoms): 12 s on 8 vCPUs (AMD EPYC).", "PBEsol single points on r²SCAN's structures, in the DFT code (18 atoms): 34 s on one H100.", "RPBE search for the perfect crystal's volume, in the DFT code (2 atoms): 15 s on 8 vCPUs (AMD EPYC).", "RPBE single points on r²SCAN's structures, in the DFT code (18 atoms): 35 s on one H100.", "LDA search for the perfect crystal's volume, in the DFT code (2 atoms): 12 s on 8 vCPUs (AMD EPYC).", "LDA single points on r²SCAN's structures, in the DFT code (18 atoms): 31 s on one H100."]}